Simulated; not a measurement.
{"property": "cleavage with guests", "host": "AlN", "host_structure": "wurtzite", "plane": "(1 0 -1 0)", "guest": "H between sites", "coverage": "1.62 per nm², which is 1 in 4 of the plane's own cells", "series": ["The cleavage of wurtzite AlN on (1 0 -1 0), with guests between sites, 1 in 4 cells", "The cleavage of wurtzite AlN on (1 0 -1 0), with H between sites"], "definition": "The guests lie in an ordered sheet at the cut. The work of separation is the energy to part the crystal at a cut, per unit area, and so is the sum of the two new faces' energies. The rigid one moves the two sides apart with no atom relaxed, and the traction is its slope with the opening. The relaxed work's change for each guest is the guest's energy on the new face less that in the crystal, which is the segregation energy in Rice and Wang's theory of embrittlement. A negative one weakens the crystal. The number of guests is fixed, as in a fast fracture, and every cell is neutral. The relaxed work takes them from their lowest form in the crystal to their lowest on a face, and the rigid one parts the crystal as it has relaxed around them. The rigid values are those of one cut. The cut one layer further along, or one that leaves the guests on the other half, can be weaker. Other defects of the same atoms in the crystal, such as a guest on a host atom's site, with that atom pushed out, weren't searched, and may be lower. The z axis is the plane's normal, so a slab's upper face is (1 0 -1 0).", "method": "r²SCAN in VASP 6.6.1 (a patched build), on 64 sites that are 10.8 Å thick, in a cell of 7.96 × 7.96 Å at 77°, with about 12.5 Å of vacuum once they're apart. The learned potential PET-MAD ranked the plane's cuts, of which r²SCAN's lowest was taken, and searched the clean faces for a reconstruction in this cell. It then relaxed the guest from a grid over the faces and from just under them, and from the crystal's empty spheres and bonds near the cut, in 244 relaxations. r²SCAN relaxed the lowest forms, and every value and structure here is DFT's. In the crystal the plane's lattice and the cell's lean were held, and its height relaxed on the coarser mesh, so the traction at no opening isn't quite zero. Moments were tried with the guest in the crystal and on a face. Proposed forms in which a layer peels off were left out, since in a metastable crystal they begin another phase. So were clean faces on which the search's heat or hard shakes had put an atom on another element's site, or sunk one metal below another, which takes diffusion. The slab's middle, with 16 of its atoms, was held as in the crystal. The rest was relaxed on 8 k-points, and the energy is on 25 k-points, with Gaussian smearing of 0.1 eV and, where its faces differ, a dipole correction. A relaxation had that only if the slab has a gap and its two vacuum levels differ by over 1 eV. The closed cell has the same points in the plane, and its cut was opened by lengthening its third vector, with fewer points along that as it opens. All values are from plane waves to 600 eV and the PAW datasets Al, N_GW_new and H_GW. Stresses were corrected for the basis's Pulay stress. Moments, parallel on each face, were tried on the atoms that lose bonds, in the rigid cut and in any low slab with a gap under 0.6 eV. A magnetic state is given if it's over 4 meV lower, so where moments are just setting in, a traction can be too high by a few per cent of the peak. PBEsol and r²SCAN+rVV10 repeated the key energies, and the traction at r²SCAN's peak, as single points on its structures, strained to their own lattices, but for r²SCAN+rVV10, which is on r²SCAN's. HSE06 repeated the relaxed work on the unstrained structures and 4 k-points, with r²SCAN's change to the finer mesh added. The other functionals had the starting moments of r²SCAN's magnetic states, and tried no others. Bader's charges are from critic2. Neighbours are listed out to 2.30 Å, or to 1.22 times the nearest one's distance if that is more, and gaps are those on the k-mesh. There is no spin–orbit coupling, zero-point motion or temperature.", "known_errors": "Values of this sort haven't been checked against measurements. In a few tests, a finer k-mesh, a thicker slab or single points in a second code, our DFT code, moved a guest's change in the relaxed work by about 0.01 eV, or under 1% of its cell's work. A harder search of 9 random cases moved none by over 0.01 eV. Those forms are included, but a face, or a guest on a site, may have a lower one too. The changes in the rigid work and the traction depend far more on the guest's form, and on how it lies to the cut: with N in AlN, two equally low forms give the first as 0.0 and −1.0 eV. ", "doubts": ["Some of these results are doubtful; see the notes after them."], "change_in_the_relaxed_work_eV_per_guest": {"r2SCAN": -3.1, "PBEsol": -2.95, "r2SCAN+rVV10": -3.11, "HSE06": -3.19}, "agreement_on_that_change": "The methods agree on the sign. They span 0.24 eV, or 8% of their mean size.", "change_in_the_relaxed_work_percent": {"r2SCAN": -16.6, "PBEsol": -16.2, "r2SCAN+rVV10": -15.4, "HSE06": -17.7}, "change_in_the_rigid_work_eV_per_guest": {"r2SCAN": -1.13, "PBEsol": -0.98, "r2SCAN+rVV10": -1.1}, "change_in_the_peak_traction_percent": {"r2SCAN": -3.5, "PBEsol": -3.1, "r2SCAN+rVV10": -3.4}, "agreement_on_the_traction's_change": "The methods agree on the sign. They span 0.4 percentage points, or 12% of their mean size.", "relaxed_work_of_separation_J_per_m2": {"with_guests": {"r2SCAN": 4.04, "PBEsol": 3.93, "r2SCAN+rVV10": 4.43, "HSE06": 3.85}, "clean": {"r2SCAN": 4.84, "PBEsol": 4.69, "r2SCAN+rVV10": 5.24, "HSE06": 4.67}}, "peak_traction_GPa": {"with_guests": {"r2SCAN": 43.0, "PBEsol": 40.8, "r2SCAN+rVV10": 43.8}, "clean": {"r2SCAN": 44.5, "PBEsol": 42.1, "r2SCAN+rVV10": 45.3}}, "cut": {"bonds_broken_in_the_cell": "8 Al–N of 1.89 Å", "outermost_atoms": "4 Al + 4 N on both faces", "gap_between_its_atomic_planes_ang": 1.79}, "perfect_crystal_r2SCAN": {"space_group": "P6_3mc (186)", "conventional_cell_to_which_the_indices_refer": {"a_ang": 3.105, "c_ang": 4.975, "gamma": 120.0}, "gap_eV": 4.93, "atoms": [{"element": "Al", "neighbours_ang": "3 N at 1.887, 1 N at 1.899", "bader_charge_e": 2.41}, {"element": "N", "neighbours_ang": "3 Al at 1.887, 1 Al at 1.899", "bader_charge_e": -2.41}]}, "guest_in_the_crystal_r2SCAN": {"distance_from_the_cut's_middle_ang": 0.0, "neighbours_ang": "3 Al at 1.943, 3 N at 2.134, 3 N at 2.301", "bader_charge_e": -0.27, "moment_muB": 0.3, "expansion_along_the_normal_ang": 0.02, "gap_eV": 1.76, "starts_on_the_coarser_mesh": [{"start": "one of the search's", "energy_eV": 1.37, "distance_from_the_cut's_middle_ang": 0.91, "neighbours_ang": "1 N at 1.185, 1 Al at 1.754, 3 Al at 2.294"}, {"start": "one of the search's", "energy_eV": 1.37, "distance_from_the_cut's_middle_ang": 1.83, "neighbours_ang": "1 N at 1.185, 1 Al at 1.754, 3 Al at 2.294"}, {"start": "one of the search's", "energy_eV": 0.39, "distance_from_the_cut's_middle_ang": 0.0, "neighbours_ang": "3 Al at 1.895, 3 N at 2.181, 3 N at 2.269"}, {"start": "one of the search's", "energy_eV": 1.45, "distance_from_the_cut's_middle_ang": 0.8, "neighbours_ang": "1 N at 1.591, 1 Al at 1.657, 1 Al at 1.896, 2 Al at 2.036, 1 N at 2.084, 2 N at 2.176"}, {"start": "a trial of moments on every atom", "ended": "as the one given"}, {"start": "the largest empty sphere, with a moment", "energy_eV": 0.0}, {"start": "a shake of the best", "energy_eV": 0.0}], "structure": {"cell_ang": [[6.21, -4.975, 0.0], [6.21, 4.975, 0.0], [0.0, 0.0, 10.771]], "atoms_ang": ["Al -0.005 0.003 0.905", "N -0.035 -1.919 0.921", "Al 1.530 -2.499 1.819", "N 1.530 -4.391 1.814", "Al 1.530 0.004 3.618", "N 1.530 -1.897 3.606", "Al 3.085 -2.486 4.503", "N 3.084 -4.384 4.502", "Al 3.082 0.003 6.304", "N 3.084 -1.896 6.296", "Al 4.635 -2.484 7.195", "N 4.632 -4.382 7.193", "Al 4.640 0.007 8.985", "N 4.630 -1.889 8.987", "Al 6.185 -2.468 9.888", "N 6.163 -4.356 9.877", "Al 3.065 0.003 0.905", "N 3.096 -1.919 0.921", "Al 4.650 -2.493 1.818", "N 4.645 -4.391 1.811", "Al 4.633 0.000 3.606", "N 4.637 -1.899 3.608", "Al 6.188 -2.487 4.508", "N 6.186 -4.385 4.511", "Al 6.187 0.001 6.295", "N 6.188 -1.898 6.300", "Al 7.740 -2.488 7.200", "N 7.740 -4.387 7.207", "Al 7.740 0.005 8.986", "N 7.740 -1.890 8.990", "Al 9.295 -2.468 9.888", "N 9.317 -4.356 9.877", "Al 6.182 0.005 0.915", "N 6.189 -1.891 0.914", "Al 7.740 -2.470 1.817", "N 7.740 -4.360 1.843", "Al 7.740 0.002 3.609", "N 7.740 -1.893 3.613", "Al 9.291 -2.487 4.508", "N 9.294 -4.385 4.511", "Al 9.293 0.001 6.295", "N 9.291 -1.898 6.300", "Al 10.845 -2.484 7.195", "N 10.848 -4.382 7.193", "Al 10.840 0.007 8.985", "N 10.850 -1.889 8.987", "Al 12.392 -2.497 9.885", "N 12.399 -4.389 9.888", "Al 9.297 0.005 0.915", "N 9.291 -1.891 0.914", "Al 10.830 -2.493 1.818", "N 10.834 -4.391 1.811", "Al 10.847 0.000 3.606", "N 10.842 -1.899 3.608", "Al 12.395 -2.486 4.503", "N 12.396 -4.384 4.502", "Al 12.398 0.003 6.304", "N 12.396 -1.896 6.296", "Al 13.950 -2.490 7.181", "N 13.950 -4.387 7.190", "Al 13.950 0.007 9.011", "N 13.950 -1.915 8.976", "Al 15.508 -2.497 9.885", "N 15.500 -4.389 9.888", "H 1.530 -0.787 0.016"]}}, "guest_on_a_face_r2SCAN": {"face": "upper", "height_over_the_host's_outermost_atom_ang": 0.84, "neighbours_ang": "1 N at 1.021", "bader_charge_e": 0.38, "moment_muB": 0.0, "slab_gap_eV": 1.08, "ionisation_energy_of_the_highest_filled_level_which_may_be_a_surface_state_eV": {"upper_face": 3.89, "lower_face": 3.76}, "moment_muB_per_cell": 1.0, "starts_on_the_coarser_mesh": [{"start": "one of the search's", "energy_eV": 0.45, "face": "upper", "height_over_the_host's_outermost_atom_ang": 0.89, "neighbours_ang": "1 N at 1.021"}, {"start": "a trial of moments", "ended": "as the one given"}, {"start": "a shake of the best", "energy_eV": 0.0}], "structure": {"cell_ang": [[6.21, -4.975, 0.0], [6.21, 4.975, 0.0], [0.0, 0.0, 21.5]], "atoms_ang": ["Al -0.001 0.865 6.567", "N -0.001 -2.383 6.313", "Al 1.552 -1.791 7.029", "N 1.552 -4.874 7.106", "Al 1.552 -0.028 9.017", "N 1.552 -1.898 8.988", "Al 3.104 -2.476 9.835", "N 3.104 -4.375 9.835", "Al 3.104 0.011 11.628", "N 3.104 -1.887 11.628", "Al 4.671 -2.477 12.505", "N 4.668 -4.376 12.512", "Al 4.651 0.014 14.382", "N 4.667 -1.878 14.309", "Al 6.209 -2.410 15.291", "N 6.209 -4.342 15.156", "Al 3.104 0.865 6.568", "N 3.104 -2.382 6.313", "Al 4.657 -1.791 7.029", "N 4.657 -4.874 7.104", "Al 4.657 -0.029 9.019", "N 4.656 -1.899 8.986", "Al 6.209 -2.476 9.835", "N 6.209 -4.375 9.835", "Al 6.209 0.011 11.628", "N 6.209 -1.887 11.628", "Al 7.747 -2.477 12.505", "N 7.750 -4.376 12.512", "Al 7.768 0.014 14.382", "N 7.751 -1.878 14.309", "Al 9.295 -2.595 14.971", "N 9.313 -4.352 15.150", "Al 6.209 0.865 6.569", "N 6.209 -2.382 6.312", "Al 7.762 -1.791 7.029", "N 7.761 -4.874 7.104", "Al 7.761 -0.029 9.019", "N 7.762 -1.899 8.986", "Al 9.314 -2.476 9.835", "N 9.314 -4.375 9.835", "Al 9.314 0.011 11.628", "N 9.314 -1.887 11.628", "Al 10.861 -2.495 12.479", "N 10.862 -4.380 12.503", "Al 10.825 0.039 14.337", "N 10.865 -1.856 14.331", "Al 12.419 -2.636 14.917", "N 12.419 -4.373 15.123", "Al 9.314 0.865 6.568", "N 9.314 -2.382 6.313", "Al 10.867 -1.791 7.029", "N 10.866 -4.874 7.106", "Al 10.866 -0.028 9.017", "N 10.867 -1.898 8.988", "Al 12.419 -2.476 9.835", "N 12.419 -4.375 9.835", "Al 12.419 0.011 11.628", "N 12.419 -1.887 11.628", "Al 13.977 -2.495 12.479", "N 13.976 -4.380 12.503", "Al 14.012 0.039 14.337", "N 13.972 -1.856 14.331", "Al 15.543 -2.595 14.971", "N 15.525 -4.352 15.150", "H 6.209 5.314 16.134"]}}, "clean_slab_r2SCAN": {"slab_gap_eV": 3.51, "ionisation_energy_of_the_highest_filled_level_which_may_be_a_surface_state_eV": 5.92, "largest_move_from_the_crystal's_sites_ang": 0.91}, "rigid_opening_with_guests_r2SCAN": {"columns": ["opening_ang", "energy_J_per_m2", "traction_GPa", "gap_eV", "largest_moment_muB"], "rows": ["0 | 0.0 | 0.01 | 1.76 | 0.3", "0.25 | 0.561 | 36.9 | 1.84 | 0.3", "0.45 | 1.381 | 43.0 | 1.83 | 0.29", "0.65 | 2.225 | 40.6 | 1.77 | 0.28", "0.9 | 3.156 | 33.5 | 1.64 | 0.26", "1.4 | 4.438 | 18.5 | 1.36 | 0.23", "2.2 | 5.313 | 5.76 | 1.17 | 0.19", "apart | 5.712 | – | 1.15 | 0.19"]}, "rigid_opening_clean_r2SCAN": {"columns": ["opening_ang", "energy_J_per_m2", "traction_GPa", "gap_eV"], "rows": ["0 | 0.0 | 0.0 | 4.93", "0.25 | 0.578 | 38.1 | 4.64", "0.45 | 1.426 | 44.5 | 4.35", "0.65 | 2.302 | 42.3 | 4.01", "0.9 | 3.273 | 35.0 | 3.47", "1.4 | 4.626 | 19.7 | 2.49", "2.2 | 5.569 | 6.28 | 1.83", "apart | 6.005 | – | 1.73"]}, "notes_on_the_results": {"doubts": ["The clean slab's relaxation reaches its held middle, whose bonds changed by up to 1.4% and whose forces reach 0.5 eV/Å. So a thicker slab may give a lower work."]}, "run_times": ["r²SCAN relaxation of the crystal, in VASP (4 atoms): 196 s on 16 vCPUs (AMD EPYC).", "a search of cuts and their faces on the learned potential PET-MAD (16 atoms): 125 s on 16 vCPUs (AMD EPYC).", "r²SCAN relaxation of a slab, in VASP, 2 runs (16 atoms): 266 to 466 s each on 16 vCPUs (AMD EPYC).", "r²SCAN relaxation of a slab, from a shake, in VASP (16 atoms): 495 s on 16 vCPUs (AMD EPYC).", "a search of faces in a wider cell on the learned potential PET-MAD (64 atoms): 728 s on 16 vCPUs (AMD EPYC).", "r²SCAN relaxation of a slab, in VASP, 3 runs (64 to 65 atoms): 514 to 2,011 s each on 32 vCPUs (AMD EPYC, Intel Xeon).", "r²SCAN relaxation of a slab, from a shake, in VASP, 2 runs (64 to 65 atoms): 3,745 to 4,561 s each on 32 vCPUs (AMD EPYC).", "a search of a guest's sites on the learned potential PET-MAD (64 atoms): 351 s on 16 vCPUs (AMD EPYC).", "r²SCAN single point of the closed cell, in VASP, 5 runs (64 to 65 atoms): 88 to 1,467 s each on 32 vCPUs (AMD EPYC, Intel Xeon).", "r²SCAN single point of a slab, in VASP, 7 runs (64 to 65 atoms): 296 to 4,857 s each on 32 vCPUs (AMD EPYC).", "r²SCAN single point of a partly opened cut, in VASP, 14 runs (64 to 65 atoms): 334 to 3,095 s each on 32 vCPUs (AMD EPYC, Intel Xeon).", "PBEsol relaxation of the crystal, in VASP (4 atoms): 38 s on 16 vCPUs (AMD EPYC).", "PBEsol single point of the closed cell, in VASP, 2 runs (64 to 65 atoms): 258 to 854 s each on 32 vCPUs (AMD EPYC).", "PBEsol single point of a slab, in VASP, 4 runs (64 to 65 atoms): 474 to 1,857 s each on 32 vCPUs (AMD EPYC).", "PBEsol single point of a partly opened cut, in VASP, 2 runs (64 to 65 atoms): 343 to 669 s each on 32 vCPUs (Intel Xeon).", "r²SCAN+rVV10 single point of the closed cell, in VASP, 2 runs (64 to 65 atoms): 637 to 878 s each on 32 vCPUs (AMD EPYC, Intel Xeon).", "r²SCAN+rVV10 single point of a slab, in VASP, 4 runs (64 to 65 atoms): 865 to 2,614 s each on 32 vCPUs (AMD EPYC, Intel Xeon).", "r²SCAN+rVV10 single point of a partly opened cut, in VASP, 2 runs (64 to 65 atoms): 528 to 1,740 s each on 32 vCPUs (AMD EPYC).", "HSE06 single point of the closed cell, in VASP, 2 runs (64 to 65 atoms): 988 to 1,739 s each on 32 vCPUs (AMD EPYC).", "HSE06 single point of a slab, in VASP, 2 runs (64 to 65 atoms): 2,573 to 3,922 s each on 32 vCPUs (AMD EPYC).", "a search of a guest's sites under the faces on the learned potential PET-MAD (64 atoms): 40 s on 16 vCPUs (AMD EPYC).", "a search of a guest's sites in the crystal on the learned potential PET-MAD (64 atoms): 128 s on 16 vCPUs (Intel Xeon).", "r²SCAN relaxation of the crystal with its guest, in VASP, 6 runs (65 atoms): 1,258 to 3,057 s each on 32 vCPUs (AMD EPYC).", "r²SCAN relaxation of the crystal with its guest, from a shake, in VASP (65 atoms): 4,264 s on 32 vCPUs (Intel Xeon)."]}